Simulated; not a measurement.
{"material": "F-43m CuI(110) on P2₁/m ZrSe₃(001)", "family": "junctions of semiconductors and insulators", "design": {"substrate": "ZrSe3", "film": "CuI", "fit": 1}, "method": "One abrupt interface between two stoichiometric slabs in vacuum, at 0 K, with the film strained to the substrate. Indices are on the axes of each space group's standard setting. Each crystal was relaxed beforehand in r²SCAN+rVV10 in VASP. The learned potential PET-MAD ranked its faces and endings, and with D3 chose the arrangement, and but for magnetic metals and some other magnets set the film's thinning and inner displacements and each slab's far face, which DFT holds as they are. r²SCAN+rVV10 in our DFT code (PAW, 480 eV, dipole correction) relaxed up to 6 Å on each side of the interface, and the same atoms of each slab alone, for up to three pairs of endings. The values are those of the pair with the highest work of separation less the cost of its two cuts, which is the potential's less what the bare slabs gain in DFT. Band edges are those of the unstrained bulk crystals in HSE06, plus any spin–orbit shift from r²SCAN in VASP, lined up by the atoms' potentials in each slab's middle, and followed to the interface along any field there.", "check_against_measurements": {"summary": "The valence offsets were compared with published measurements on 103 pairs, whatever face was measured, and the conduction offsets on 40, many of them derived from measured gaps. They were 0.91 and 0.93 eV off (root mean square). Half of the valence offsets were within 0.38 eV, but 19 missed by over 1 eV, and the worst by 3.9 eV. Sorted afterwards, those with a face that is said to be made neutral by a partly filled plane, or with a warning of a field, did no better than predicting no change, and those with a gap of over 6 eV were about 1.2 eV off. The work and the dipole are unchecked. About a fifth of the library was added after this comparison: most of its magnets, ordered alloys and semimetals, every crystal of over 24 atoms, and those with Pr, Nd or a noble gas.", "properties": {"valence offset": {"bar": "missed, with a mean error in a change of 0.92 eV, against a bar of 0.35 and 1.76 for predicting no change", "least_change_taken_as_resolved": "0.95 eV"}, "conduction offset": {"bar": "missed, with a mean error in a change of 0.70 eV, against a bar of 0.35 and 1.42 for predicting no change", "least_change_taken_as_resolved": "0.95 eV"}}}, "known_limit": "Our DFT code often warns that a k-mesh, which is shifted off Γ, lacks the crystal's symmetry. For 107 bulk crystals with that warning, the HSE06 gaps were within 0.1 eV of VASP's. Its effect on the slabs is untested.", "warnings": ["Nothing tests how far the two crystals would react in time, or whether this interface could be grown. Other faces, endings or oxygen contents can give very different values."], "caution": "Some of these results are doubtful; see the notes after them.", "substrate": {"formula": "ZrSe3", "space_group": "P2_1/m", "lattice_lengths_A": [5.418, 3.761, 9.544], "face": "(001)", "cells_in_the_ending": 1, "outer_planes_before_relaxing": "Se₂, Zr at 1.7 Å, Se at 2.6 Å", "on_the_relaxed_bare_face": "each element's outermost atom lies at a depth of 0.0 Å for Se and 1.6 Å for Zr", "hse06_gap_eV": 0.95, "r2scan_rvv10_gap_without_spin_orbit_coupling_eV": 0.56, "spin_orbit_coupling_included": true, "bare_ionisation_energy_eV": 5.71, "bare_electron_affinity_eV": 4.77}, "film": {"formula": "CuI", "space_group": "F-43m", "lattice_lengths_A": [5.985, 5.985, 5.985], "face": "(110)", "cells_in_the_ending": 1, "outer_planes_before_relaxing": "CuI, CuI at 2.1 Å", "on_the_relaxed_bare_face": "each element's outermost atom lies at a depth of 0.0 Å for I and 1.2 Å for Cu", "note": "The lattice lengths are the unstrained crystal's, and the bare levels the strained film's.", "hse06_gap_eV": 2.56, "r2scan_rvv10_gap_without_spin_orbit_coupling_eV": 1.67, "spin_orbit_coupling_included": true, "bare_ionisation_energy_eV": 5.44, "bare_electron_affinity_eV": 2.89}, "fit": "3 cells of CuI(110) on 4 of ZrSe₃(001), with [1-1-2] along [010], in 81.5 Å² and 150 atoms; the film is strained by +4.5% and +2.6% in the plane and −2.8% along its normal", "values": {"valence_offset_eV": 0.68, "conduction_offset_eV": 2.29, "work_of_separation_J_per_m2": 0.14, "shortest_distance_across_A": 2.47, "interface_dipole_eV": 0.41, "alignment": "staggered (type II), with the lower conduction edge in ZrSe₃ and the higher valence edge in CuI"}, "standard_errors": {"valence_offset_eV": 0.2, "conduction_offset_eV": 0.2, "interface_dipole_eV": 0.2}, "definitions": {"valence_offset_eV": "The film's valence edge less the substrate's.", "conduction_offset_eV": "The film's conduction edge less the substrate's.", "work_of_separation_J_per_m2": "The energy to part the interface into two relaxed slabs, with the film still strained.", "shortest_distance_across_A": "The shortest distance between an atom of the substrate and one of the film.", "interface_dipole_eV": "How far joining raises the film's levels against the substrate's, from where a common vacuum level puts them.", "standard_errors": "Rough allowances for tied endings, a field in a slab, charge in r²SCAN's bands or a semimetal's gap on the k-mesh. They aren't statistical, and leave out the method's own error."}, "search": ["the learned potential PET-MAD, with D3's dispersion, relaxed 32 placings, and has a work of separation of 0.19 J/m² for this one", "ZrSe₃ ends, before relaxing and in one cell of its face, in Se₂, Zr at 1.7 Å, Se at 2.6 Å", "CuI ends, before relaxing and in one cell of its face, in CuI, CuI at 2.1 Å"], "other_endings": [], "bonding": "shortest distance across 2.47 Å (Cu–Se, the film's atom first); contacts within 1.17 times their covalent radii and 0.7 Å of both atoms' shortest: Cu–Se 2.5 per nm² at 2.47–2.52 Å", "structure": {"cell_A": [[7.522, 0.0, 0.0], [0.0, 10.835, 0.0], [0.0, 0.0, 57.6]], "symbols": "Se Se Zr Se Se Zr Se Se Se Se Zr Se Se Zr Se Se Se Se Zr Se Se Zr Se Se Se Se Zr Se Se Zr Se Se Se Se Zr Se Se Zr Se Se Se Se Zr Se Se Zr Se Se Se Se Zr Se Se Zr Se Se Se Se Zr Se Se Zr Se Se Se Se Zr Se Se Zr Se Se Se Se Zr Se Se Zr Se Se Se Se Zr Se Se Zr Se Se Se Se Zr Se Se Zr Se Se Cu I Cu I Cu I Cu I Cu I Cu I Cu I Cu I Cu I Cu I Cu I Cu I Cu I Cu I Cu I Cu I Cu I Cu I Cu I Cu I Cu I Cu I Cu I Cu I Cu I Cu I Cu I", "substrate_atoms": 96, "positions_from_the_learned_potential_A": [[0.94, 5.23, 6.54], [0.93, 2.16, 6.56], [2.82, 0.98, 8.18], [2.82, 3.69, 9.17], [0.94, 0.98, 10.17], [0.94, 3.69, 11.15], [2.82, 2.49, 12.76], [2.82, 4.84, 12.82], [0.94, 1.06, 15.99], [0.94, 3.41, 16.05], [2.82, 2.21, 17.66], [2.82, 4.92, 18.63], [0.94, 2.21, 19.64], [0.94, 4.92, 20.62], [2.82, 3.72, 22.22], [2.82, 0.66, 22.28], [0.94, 2.29, 25.46], [0.94, 4.64, 25.52], [2.82, 3.45, 27.12], [2.83, 0.71, 28.1], [0.94, 3.44, 29.1], [0.92, 0.72, 30.04], [2.86, 5.05, 31.78], [2.75, 2.01, 31.48], [0.94, 10.65, 6.54], [0.93, 7.57, 6.56], [2.82, 6.4, 8.18], [2.82, 9.11, 9.17], [0.94, 6.4, 10.17], [0.94, 9.11, 11.15], [2.82, 7.91, 12.76], [2.82, 10.26, 12.82], [0.94, 6.47, 15.99], [0.94, 8.83, 16.05], [2.82, 7.63, 17.66], [2.82, 10.34, 18.63], [0.94, 7.63, 19.64], [0.94, 10.34, 20.62], [2.82, 9.14, 22.22], [2.82, 6.08, 22.28], [0.94, 7.71, 25.46], [0.94, 10.06, 25.52], [2.82, 8.86, 27.12], [2.81, 6.14, 28.12], [0.95, 8.86, 29.12], [0.95, 6.16, 30.12], [2.96, 10.55, 32.1], [2.8, 7.41, 31.65], [4.7, 5.23, 6.54], [4.69, 2.16, 6.56], [6.58, 0.98, 8.18], [6.58, 3.69, 9.17], [4.7, 0.98, 10.17], [4.7, 3.69, 11.15], [6.58, 2.49, 12.76], [6.58, 4.84, 12.82], [4.7, 1.06, 15.99], [4.7, 3.41, 16.05], [6.58, 2.21, 17.66], [6.58, 4.92, 18.63], [4.7, 2.21, 19.64], [4.7, 4.92, 20.62], [6.58, 3.72, 22.22], [6.58, 0.66, 22.28], [4.7, 2.29, 25.46], [4.7, 4.64, 25.52], [6.58, 3.45, 27.12], [6.58, 0.76, 28.09], [4.71, 3.44, 29.1], [4.71, 0.72, 30.09], [6.6, 4.88, 31.61], [6.56, 1.77, 31.85], [4.7, 10.65, 6.54], [4.69, 7.57, 6.56], [6.58, 6.4, 8.18], [6.58, 9.11, 9.17], [4.7, 6.4, 10.17], [4.7, 9.11, 11.15], [6.58, 7.91, 12.76], [6.58, 10.26, 12.82], [4.7, 6.47, 15.99], [4.7, 8.83, 16.05], [6.58, 7.63, 17.66], [6.58, 10.34, 18.63], [4.7, 7.63, 19.64], [4.7, 10.34, 20.62], [6.58, 9.14, 22.22], [6.58, 6.08, 22.28], [4.7, 7.71, 25.46], [4.7, 10.06, 25.52], [6.58, 8.86, 27.12], [6.59, 6.17, 28.13], [4.7, 8.86, 29.11], [4.69, 6.16, 30.09], [6.64, 10.27, 31.51], [6.49, 7.22, 31.98], [4.42, 0.1, 49.86], [6.21, 9.54, 51.06], [7.01, 0.14, 49.12], [7.19, 2.69, 49.03], [3.74, 10.8, 47.2], [6.14, 9.84, 46.92], [0.01, 0.02, 44.95], [7.48, 2.67, 44.95], [3.77, 0.02, 42.89], [6.22, 9.89, 42.89], [0.01, 0.02, 40.84], [7.48, 2.67, 40.84], [3.71, 10.82, 38.71], [6.16, 9.84, 38.87], [7.49, 10.75, 36.81], [7.33, 2.55, 36.8], [3.65, 0.02, 34.43], [6.01, 9.84, 34.91], [6.92, 7.33, 49.86], [1.19, 5.93, 51.06], [1.99, 7.36, 49.12], [2.17, 9.91, 49.03], [6.25, 7.19, 47.2], [1.13, 6.22, 46.92], [2.52, 7.25, 44.95], [2.46, 9.89, 44.95], [6.28, 7.25, 42.89], [1.21, 6.28, 42.89], [2.52, 7.25, 40.84], [2.46, 9.89, 40.84], [6.25, 7.2, 38.72], [1.2, 6.28, 38.82], [2.57, 7.29, 36.78], [2.41, 9.91, 36.64], [6.49, 7.37, 34.45], [1.22, 6.18, 34.9], [1.91, 3.71, 49.86], [3.7, 2.32, 51.06], [4.5, 3.75, 49.12], [4.68, 6.3, 49.03], [1.24, 3.58, 47.2], [3.63, 2.61, 46.92], [5.02, 3.63, 44.95], [4.97, 6.28, 44.95], [1.26, 3.63, 42.89], [3.71, 2.67, 42.89], [5.02, 3.63, 40.84], [4.97, 6.28, 40.84], [1.27, 3.65, 38.65], [3.68, 2.64, 38.84], [4.94, 3.72, 36.79], [5.0, 6.3, 36.62], [1.67, 3.8, 35.63], [3.75, 2.65, 34.78]], "relaxed_positions_A": [[0.94, 5.23, 6.54], [0.93, 2.16, 6.56], [2.82, 0.98, 8.18], [2.82, 3.69, 9.17], [0.94, 0.98, 10.17], [0.94, 3.69, 11.15], [2.82, 2.49, 12.76], [2.82, 4.84, 12.82], [0.94, 1.06, 15.99], [0.94, 3.41, 16.05], [2.82, 2.21, 17.66], [2.82, 4.92, 18.63], [0.94, 2.21, 19.64], [0.94, 4.92, 20.62], [2.82, 3.72, 22.22], [2.82, 0.66, 22.28], [0.94, 2.29, 25.46], [0.94, 4.64, 25.52], [2.82, 3.45, 27.12], [2.83, 0.71, 28.09], [0.93, 3.45, 29.11], [0.92, 0.72, 30.04], [2.84, 5.05, 31.77], [2.76, 2.01, 31.47], [0.94, 10.65, 6.54], [0.93, 7.57, 6.56], [2.82, 6.4, 8.18], [2.82, 9.11, 9.17], [0.94, 6.4, 10.17], [0.94, 9.11, 11.15], [2.82, 7.91, 12.76], [2.82, 10.26, 12.82], [0.94, 6.47, 15.99], [0.94, 8.83, 16.05], [2.82, 7.63, 17.66], [2.82, 10.34, 18.63], [0.94, 7.63, 19.64], [0.94, 10.34, 20.62], [2.82, 9.14, 22.22], [2.82, 6.08, 22.28], [0.94, 7.71, 25.46], [0.94, 10.06, 25.52], [2.82, 8.86, 27.12], [2.81, 6.15, 28.1], [0.95, 8.86, 29.12], [0.95, 6.16, 30.11], [2.96, 10.57, 32.11], [2.8, 7.4, 31.65], [4.7, 5.23, 6.54], [4.69, 2.16, 6.56], [6.58, 0.98, 8.18], [6.58, 3.69, 9.17], [4.7, 0.98, 10.17], [4.7, 3.69, 11.15], [6.58, 2.49, 12.76], [6.58, 4.84, 12.82], [4.7, 1.06, 15.99], [4.7, 3.41, 16.05], [6.58, 2.21, 17.66], [6.58, 4.92, 18.63], [4.7, 2.21, 19.64], [4.7, 4.92, 20.62], [6.58, 3.72, 22.22], [6.58, 0.66, 22.28], [4.7, 2.29, 25.46], [4.7, 4.64, 25.52], [6.58, 3.45, 27.12], [6.58, 0.76, 28.08], [4.71, 3.44, 29.11], [4.71, 0.72, 30.09], [6.6, 4.87, 31.62], [6.55, 1.77, 31.85], [4.7, 10.65, 6.54], [4.69, 7.57, 6.56], [6.58, 6.4, 8.18], [6.58, 9.11, 9.17], [4.7, 6.4, 10.17], [4.7, 9.11, 11.15], [6.58, 7.91, 12.76], [6.58, 10.26, 12.82], [4.7, 6.47, 15.99], [4.7, 8.83, 16.05], [6.58, 7.63, 17.66], [6.58, 10.34, 18.63], [4.7, 7.63, 19.64], [4.7, 10.34, 20.62], [6.58, 9.14, 22.22], [6.58, 6.08, 22.28], [4.7, 7.71, 25.46], [4.7, 10.06, 25.52], [6.58, 8.86, 27.12], [6.58, 6.17, 28.11], [4.69, 8.86, 29.12], [4.69, 6.15, 30.1], [6.64, 10.27, 31.51], [6.51, 7.22, 31.96], [4.41, 0.1, 49.85], [6.2, 9.54, 51.05], [7.01, 0.14, 49.11], [7.18, 2.69, 49.02], [3.74, 10.8, 47.19], [6.14, 9.84, 46.91], [0.01, 0.02, 44.94], [7.47, 2.67, 44.94], [3.77, 0.02, 42.88], [6.22, 9.89, 42.88], [0.01, 0.02, 40.82], [7.47, 2.67, 40.83], [3.71, 10.83, 38.71], [6.16, 9.84, 38.85], [7.49, 10.77, 36.83], [7.32, 2.56, 36.79], [3.66, 0.04, 34.45], [6.04, 9.86, 34.88], [6.92, 7.33, 49.85], [1.19, 5.93, 51.05], [1.99, 7.36, 49.11], [2.17, 9.91, 49.02], [6.25, 7.19, 47.19], [1.12, 6.22, 46.91], [2.51, 7.25, 44.94], [2.46, 9.89, 44.94], [6.27, 7.25, 42.88], [1.2, 6.28, 42.88], [2.51, 7.25, 40.82], [2.46, 9.89, 40.83], [6.24, 7.19, 38.71], [1.2, 6.28, 38.81], [2.57, 7.29, 36.8], [2.4, 9.9, 36.62], [6.5, 7.38, 34.48], [1.22, 6.19, 34.88], [1.91, 3.71, 49.85], [3.7, 2.32, 51.05], [4.5, 3.75, 49.11], [4.67, 6.3, 49.02], [1.23, 3.58, 47.19], [3.63, 2.61, 46.91], [5.02, 3.63, 44.94], [4.97, 6.28, 44.94], [1.26, 3.63, 42.88], [3.71, 2.67, 42.88], [5.02, 3.63, 40.82], [4.97, 6.28, 40.83], [1.25, 3.65, 38.66], [3.67, 2.64, 38.82], [4.93, 3.71, 36.8], [4.99, 6.3, 36.59], [1.66, 3.8, 35.63], [3.74, 2.66, 34.76]], "largest_force_eV_per_A": 0.031}, "notes_on_the_results": {"warnings": ["In r²SCAN's narrower gaps the two crystals' bands overlap, so charge that passes between them may make the offsets too small.", "Alone, the slab of CuI has rearranged, moving an atom of Cu by 1.4 Å, much as in the joined cell. Its bare levels are that slab's, and the work is measured against it."]}, "run_times": ["structure search with the learned potential PET-MAD and D3 (150 atoms): 190 s on 16 vCPUs (AMD EPYC).", "r²SCAN+rVV10 potentials and edges of a bulk crystal in our DFT code, 2 runs (2 to 8 atoms): 10 to 13 s each on 16 vCPUs (AMD EPYC, Intel Xeon).", "HSE06 band edges of a bulk crystal in our DFT code, 2 runs (2 to 8 atoms): 7 to 9 s each on 16 vCPUs (AMD EPYC).", "r²SCAN+rVV10 relaxation of a slab in our DFT code, 3 runs (54 to 150 atoms): 79 to 496 s each on 16 vCPUs (Intel Xeon).", "r²SCAN+rVV10 single point of a slab in our DFT code, 3 runs (54 to 150 atoms): 84 to 1,324 s each on 16 vCPUs (Intel Xeon)."]}